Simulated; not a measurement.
{"formula": "YAgF4", "space_group": "Pnma", "property": "effective masses", "method": {"name": "r²SCAN without spin–orbit coupling or phonons, as the bare bands' conductivity masses, averaged over each edge's carriers at 300 K", "program": "The DFT code and BoltzTraP2 26.3.1", "known_error": "We have no test on bands as narrow as its holes', whose masses depend strongly on the functional, and whose real carriers often hop as small polarons, while in our tests the electrons' masses of 12 semiconductors were 8% off HSE06's."}, "notes": ["A carrier's mass is the harmonic mean over directions.", "The distance to the next band is the least at one k-point, among the states within 0.1 eV of the edge.", "Values are capped at 50 mₑ. A heavier mass is only rough, and the interpolation's noise can make it far too light.", "The remaining notes are on the crystal's structure and ground state.", "r²SCAN puts Cu's and Ag's filled d levels too high, so such a compound's gap is typically 1 to 2 eV too narrow, and can close."], "values": {"electron_mass_mₑ": 0.7, "electron_masses_by_direction_mₑ": {"along a": 0.64, "along b": 0.65, "along c": 0.83}, "electron_density_of_states_mass_mₑ": 0.69, "effective_density_of_conduction_states_at_300_K_per_cm3": 1.4e+19, "conduction_bottom_at": "Γ", "distance_to_the_next_conduction_band_eV": 0.18, "hole_mass_mₑ": 5.6, "hole_masses_by_direction_mₑ": {"along a": 3.5, "along b": 4.0, "along c": "over 50"}, "hole_density_of_states_mass_mₑ": 8.3, "effective_density_of_valence_states_at_300_K_per_cm3": 6e+20, "valence_top_at": "Γ", "distance_to_the_next_valence_band_eV": 0.0}, "structure": {"cell": {"a": 5.818, "b": 3.562, "c": 15.075}, "sites": [["Ag", "4c", 0.2208, 0.25, 0.2066], ["Y", "4c", 0.2521, 0.25, 0.9381], ["F", "4c", 0.0115, 0.25, 0.0611], ["F", "4c", 0.0864, 0.25, 0.8055], ["F", "4c", 0.095, 0.25, 0.3641], ["F", "4c", 0.1391, 0.25, 0.5335]], "relaxed_in": "r²SCAN", "starting_structure": "a guess, made by putting other elements into another crystal's structure, and relaxing or resizing it with learned potentials"}, "ground_state": {"method": "r²SCAN", "program": "dft", "energy_above_hull_meV_per_atom": 0, "magnetic_order": "none"}, "notes_on_the_results": {"notes": ["Holes, whose edge lies at Γ: 3.45 mₑ along a, 4.00 along b and 1300 along c, with a harmonic mean of 5.55. Their density-of-states mass, with all bands and valleys, is 8.32 mₑ. Two bands meet at the edge, to within 5 meV.", "The remaining notes are on the crystal's structure and ground state.", "An estimate puts this formula's other structure higher. It rests on a stored DFT result in the DFT code's r²SCAN."]}, "run_times": {"this_property": ["r²SCAN single point with band energies, 6 runs (24 atoms, 30 k-points): from 8 s (bands at 42 k-points) to 36 s (bands at 320 k-points) on 16 vCPUs (AMD EPYC), summing to 2.1 min.", "r²SCAN single point with band energies (24 atoms, 30 k-points, bands at 1 k-point): 11 s on 4 vCPUs (AMD EPYC).", "BoltzTraP2, band interpolation and Boltzmann transport (24 atoms, 14 bands, 341 irreducible k-points): 12 s on 4 vCPUs (AMD EPYC).", "Together these used 35 vCPU-minutes."]}}